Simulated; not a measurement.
{"series": "Thermal ALD on NbSi₂(10-12) with SiH4 and then H2", "what_changes": "the metal's precursor", "about": "These values are gathered from the members' own records, and the series may have further members that aren't given here. A pair of members is compared in the methods that have both. The methods disagree on it if two put it in opposite orders, each by more than any stated margin, and it's otherwise too close to tell if one is within that margin. Signs are counted likewise. A percentage is null where the mean size is within the margin. Agreement between methods doesn't show that they're right.", "quantities": [{"quantity": "the lowest temperature at which the film grows, limited or not, in K", "methods_and_checks": ["Our own mean-field simulations of thermal ALD on one face of the film, every 25 °C from 50 to 650 °C, with rate constants from plane-wave DFT: rev-vdW-DF2's structures and vibrations, and each functional's single points. The model has only the film's own surface and buries free carbon only where a quantity says so, so it can miss the decomposition that ends a real window. It assumes that by-products never return, so that an uphill cycle can run, that a dose of Si or B limits itself, and that just one layer of a compound film can react in a cycle, and mixes freely. It also assumes that H and a co-reactant's own species don't crowd the precursor's, though in DFT's layers they do. Many windows rest on that, so a note gives rev-vdW-DF2's value with shared crowding where it differs. Each cycle has its own list of steps, whose choice can change a carbon-bearing precursor's growth hundreds of times, and decide whether there is any. A full layer can jam, since a step's products need their whole size in it, which can give a false lack of growth. Growth can be very sensitive to those sizes: making one residue 7% smaller cut one cycle's a hundredfold, and giving fragments that differ only in H their own sizes, in place of one, moved some onsets by over 200 K, in several functionals alike. Growth counts as the film's where it's near its composition, the precursor doesn't go on depositing with its residues, and no one foreign solid stays favoured, with over one atom a nm² of its foreign elements on the face, through all the doses (in unlimited growth, the precursor's) of the last cycle, or of most of the last ones where they swing. One usually is after some dose, so a real film may be impure. Growth doesn't count as self-limited where a longer dose of the precursor, or of a co-reactant with Al or Zn, was found to raise the deposit steeply, to several layers. All four functionals put every checked deposition from a halide, a carbonyl or RuO4 too far uphill, by about half of its enthalpy's mean size, so a lack of growth, or etching, may be false even where they agree. This model missed our pass mark against published processes (70% of each outcome right, and temperatures within 50 K, better than guessing their median and 75% in order). So did an earlier version, whose cases guided its changes. It ran at its own doses, on flat faces, and is fitted to no case, but wasn't built blind to any. Growth counted, self-limited or not, at any temperature that the paper tried, unless one foreign solid stayed favoured. The figures are rev-vdW-DF2's. Its new cases are too few for a pass. Of 6 processes that grew the metal, it grew it in 3, but all of those are just old cases with one more dose. In 6 that grew an oxide or a nitride, it grew no metal, but nothing else either. For 7 precursors, its temperatures of decomposition were a mean 219 K from the published ones (42% of the absolute temperature; +162 K with its sign), or 120 K (23%; +40 K) if their carbon can become graphite, against 85 K for guessing their median. Many of the published ones are only upper bounds, and one is disputed. On the old cases, which are no test of the changes, it grew the metal in 19 of the 24 that did (RPBE in 4, and rev-vdW-DF2 in 2 if every adsorbate crowds every other), and wrongly in 3 of the 11 that didn't. It was off by 78 K (16%; +58 K) in 18 lowest reported temperatures of growth, against 47 K for guessing, and by 267 K (50%; +255 K) in 8 of decomposition, or 126 K (24%; +37 K) with graphite, against 86 K. Temperatures outside 50 to 650 °C count as those ends, and without graphite 9 of the 15 precursors didn't decompose below 650 °C. Most of the processes that grew the metal burn the ligands of Ru, Rh or Ir, and none confirms the model's growth from a chloride, or of a silicide or an aluminide. The model also missed our pass mark on published processes for Co, Cu, Ni, Pt, W and four nitrides, with no silicide or aluminide among them. They were listed beforehand, but the model was then changed after runs on closely related cycles, and a few weren't calculated. In rev-vdW-DF2 it grew the metal in 13 of 15 that did (7 if every adsorbate crowds every other, and 4 in RPBE), though two of those were only a Cu precursor's own decomposition. The count stayed at 13 until more of nitrogen's steps were added, which made it 14, but that came after these results had been seen, so the gain is no test. It grew the metal in just 2 of 12 more that had been set aside as poorer tests. It grew a conducting nitride in 2 of 10 that did, and only from 450 °C. Of 28 that gave an oxide, another nitride or nothing, it wrongly grew the conductor in 11 (4 with that crowding), and nothing in 14. With O₂ or O₃ as the only co-reactant, all 12 processes of Co, Cu, Ni and W really gave oxides, but it gave the metal in 7. It was off by a mean 122 K (23% of the absolute temperature; +89 K with its sign) in 11 lowest reported temperatures of growth, most of all on the nitrides, against 79 K for guessing their median. In 11 temperatures of decomposition, many only bounds and none on Cu or Ni, it was off by 264 K (51%; +264 K), or 135 K (26%; +84 K) with graphite, against 66 K. Those figures count as 650 °C the 2 that didn't grow below that, and the 7 that didn't decompose (1 with graphite)."], "members": [{"member": "Nb(CH3)3Cl2", "note": "None up to 923 K in rev-vdW-DF2, optB88-vdW and RPBE. With shared crowding, 398 K. The cycles already deposit from 398 K in rev-vdW-DF2 (solid SiC) and 348 K in optB88-vdW (solid SiC), and only the favouring of that solid keeps this from counting. How much of it would form wasn't calculated. Any metal from the precursor by itself grows at this compound face's rates, though it would soon cover the face, so such growth may be false. The precursor's carbon has no sink in the model's main runs, so any that stays shuts the face, and limits the growth by assumption. A lack of deposition by the precursor alone, or a window's upper end, is therefore no sign that it's stable. In the other limit, if its carbon can also become graphite with no barrier, which may be too easy, the precursor alone first goes on depositing at 300 °C in rev-vdW-DF2. Whether the film grows up to 400 °C in rev-vdW-DF2 is reversed if a metal atom can join or leave the film with one halogen, as at a kink. Near or below the simulated amounts of Si*, DFT's layers rebuild the face or react, so their saturation is unsure, and a real face may go on reacting.", "r²SCAN+rVV10": 423.0}, {"member": "Nb(CH3O)5", "note": "None up to 923 K in rev-vdW-DF2, r²SCAN+rVV10, optB88-vdW and RPBE. The cycles already deposit from 923 K in rev-vdW-DF2 (solid SiO2) and 398 K in r²SCAN+rVV10 (solid SiO2), and only the favouring of that solid keeps this from counting. How much of it would form wasn't calculated. The precursor's carbon has no sink in the model's main runs, so any that stays shuts the face, and limits the growth by assumption. A lack of deposition by the precursor alone, or a window's upper end, is therefore no sign that it's stable. In the other limit, if its carbon can also become graphite with no barrier, which may be too easy, the precursor alone still stops up to 650 °C in rev-vdW-DF2. Other residues, or fragments that don't reach bare C, can still shut the face, so that is no sign of stability either. Near or below the simulated amounts of O* and Si*, DFT's layers rebuild the face or react, so their saturation is unsure, and a real face may go on reacting."}, {"member": "Nb(N(CH3)2)5", "note": "None up to 923 K in rev-vdW-DF2, r²SCAN+rVV10, optB88-vdW and RPBE. The cycles already deposit from 648 K in rev-vdW-DF2 (solid SiC), 623 K in r²SCAN+rVV10 (solid Si3N4) and 648 K in optB88-vdW (solid SiC), and only the favouring of that solid keeps this from counting. How much of it would form wasn't calculated. Any metal from the precursor by itself grows at this compound face's rates, though it would soon cover the face, so such growth may be false. The precursor's carbon has no sink in the model's main runs, so any that stays shuts the face, and limits the growth by assumption. A lack of deposition by the precursor alone, or a window's upper end, is therefore no sign that it's stable. In the other limit, if its carbon can also become graphite with no barrier, which may be too easy, the precursor alone first goes on depositing at 475 °C in rev-vdW-DF2. Near or below the simulated amounts of NH*, N* and Si*, DFT's layers rebuild the face or react, so their saturation is unsure, and a real face may go on reacting."}, {"member": "NbBr5", "note": "None up to 923 K in r²SCAN+rVV10 and RPBE. With shared crowding, none. That rate is an upper bound, and the pressure can be several powers of ten off, so any etching, onset or end of growth there is unsure. Whether the film grows up to 400 °C in rev-vdW-DF2 is reversed if a metal atom can join or leave the film with one halogen, as at a kink. In rev-vdW-DF2 at 175 to 400 °C a dose converts or removes nearly all of the main solid in the one layer within reach, so with a deeper reach it might go on. Near or below the simulated amounts of Br* and Si*, DFT's layers rebuild the face or react, so their saturation is unsure, and a real face may go on reacting.", "rev-vdW-DF2": 348.0, "optB88-vdW": 348.0}, {"member": "NbCl5", "note": "None up to 923 K in rev-vdW-DF2 and r²SCAN+rVV10. That rate is an upper bound, and the pressure can be several powers of ten off, so any etching, onset or end of growth there is unsure. Whether the film grows up to 400 °C in rev-vdW-DF2 is reversed if a metal atom can join or leave the film with one halogen, as at a kink. In rev-vdW-DF2 at 200 to 400 °C a dose converts or removes nearly all of the main solid in the one layer within reach, so with a deeper reach it might go on. Near or below the simulated amounts of Cl* and Si*, DFT's layers rebuild the face or react, so their saturation is unsure, and a real face may go on reacting.", "optB88-vdW": 423.0, "RPBE": 473.0}, {"member": "NbCp(CO)4", "note": "None up to 923 K in rev-vdW-DF2, r²SCAN+rVV10, optB88-vdW and RPBE. The cycles already deposit from 898 K in rev-vdW-DF2 (solid SiC), 923 K in r²SCAN+rVV10 (solid SiC) and 898 K in optB88-vdW (solid SiC), and only the favouring of that solid keeps this from counting. How much of it would form wasn't calculated. The precursor's carbon has no sink in the model's main runs, so any that stays shuts the face, and limits the growth by assumption. A lack of deposition by the precursor alone, or a window's upper end, is therefore no sign that it's stable. In the other limit, if its carbon can also become graphite with no barrier, which may be too easy, the precursor alone first goes on depositing at 650 °C in rev-vdW-DF2. Near or below the simulated amounts of Nb(Cp)* and Si*, DFT's layers rebuild the face or react, so their saturation is unsure, and a real face may go on reacting."}, {"member": "NbF5", "note": "None up to 923 K in RPBE. Near or below the simulated amounts of H* and Si*, DFT's layers rebuild the face or react, so their saturation is unsure, and a real face may go on reacting.", "rev-vdW-DF2": 373.0, "r²SCAN+rVV10": 423.0, "optB88-vdW": 373.0}, {"member": "NbH3Cp2", "note": "None up to 923 K in rev-vdW-DF2, r²SCAN+rVV10, optB88-vdW and RPBE. The cycles already deposit from 873 K in rev-vdW-DF2 (solid SiC), 898 K in r²SCAN+rVV10 (solid SiC) and 873 K in optB88-vdW (solid SiC), and only the favouring of that solid keeps this from counting. How much of it would form wasn't calculated. The precursor's carbon has no sink in the model's main runs, so any that stays shuts the face, and limits the growth by assumption. A lack of deposition by the precursor alone, or a window's upper end, is therefore no sign that it's stable. In the other limit, if its carbon can also become graphite with no barrier, which may be too easy, the precursor alone first goes on depositing at 625 °C in rev-vdW-DF2. Near or below the simulated amounts of Nb(Cp)* and Si*, DFT's layers rebuild the face or react, so their saturation is unsure, and a real face may go on reacting."}, {"member": "NbI5", "note": "None up to 923 K in r²SCAN+rVV10 and RPBE. With shared crowding, none. NbI4 leaves as fast as its vapour pressure in the model allows at 75 to 150 °C in rev-vdW-DF2; 75 to 125 °C in r²SCAN+rVV10; 125 to 200 °C in optB88-vdW. That rate is an upper bound, and the pressure can be several powers of ten off, so any etching, onset or end of growth there is unsure. In rev-vdW-DF2 NbI5's dose is over 10,000 times its vapour pressure at 50 to 75 °C, so it would probably just condense there. The model doesn't let it, so any growth there may be false. At 50 °C in r²SCAN+rVV10, where no growth is given, Nb starts to deposit within 200 more cycles, though perhaps not as the pure film. A functional was run so long at one temperature at most, so growth may start late at others too. In rev-vdW-DF2 at 150 to 400 °C a dose converts or removes nearly all of the main solid in the one layer within reach, so with a deeper reach it might go on. Near or below the simulated amounts of H*, I* and Si*, DFT's layers rebuild the face or react, so their saturation is unsure, and a real face may go on reacting.", "rev-vdW-DF2": 348.0, "optB88-vdW": 373.0}], "agreement": {"all methods but RPBE": {"on_each_member's_sign": {"agree": 3, "disagree": 0}, "on_each_pair's_order": {"agree": 0, "disagree": 0, "too_close_to_tell": 3}}, "all methods": {"on_each_member's_sign": {"agree": 4, "disagree": 0}, "on_each_pair's_order": {"agree": 0, "disagree": 0, "too_close_to_tell": 3}}, "rev-vdW-DF2 against optB88-vdW": {"on_each_member's_sign": {"agree": 3, "disagree": 0}, "on_each_pair's_order": {"agree": 0, "disagree": 0, "too_close_to_tell": 3}, "mean_difference": -8.33, "mean_absolute_difference_as_percent_of_the_mean_size": 2.3, "mean_absolute_difference_in_changes_between_members_as_percent_of_their_mean_size": null}}}, {"quantity": "the lowest temperature at which the precursor by itself goes on depositing its metal, or a carbide, nitride, oxide or phosphide of it, in K", "methods_and_checks": ["Our own mean-field simulations of thermal ALD on one face of the film, every 25 °C from 50 to 650 °C, with rate constants from plane-wave DFT: rev-vdW-DF2's structures and vibrations, and each functional's single points. The model has only the film's own surface and buries free carbon only where a quantity says so, so it can miss the decomposition that ends a real window. It assumes that by-products never return, so that an uphill cycle can run, that a dose of Si or B limits itself, and that just one layer of a compound film can react in a cycle, and mixes freely. It also assumes that H and a co-reactant's own species don't crowd the precursor's, though in DFT's layers they do. Many windows rest on that, so a note gives rev-vdW-DF2's value with shared crowding where it differs. Each cycle has its own list of steps, whose choice can change a carbon-bearing precursor's growth hundreds of times, and decide whether there is any. A full layer can jam, since a step's products need their whole size in it, which can give a false lack of growth. Growth can be very sensitive to those sizes: making one residue 7% smaller cut one cycle's a hundredfold, and giving fragments that differ only in H their own sizes, in place of one, moved some onsets by over 200 K, in several functionals alike. Growth counts as the film's where it's near its composition, the precursor doesn't go on depositing with its residues, and no one foreign solid stays favoured, with over one atom a nm² of its foreign elements on the face, through all the doses (in unlimited growth, the precursor's) of the last cycle, or of most of the last ones where they swing. One usually is after some dose, so a real film may be impure. Growth doesn't count as self-limited where a longer dose of the precursor, or of a co-reactant with Al or Zn, was found to raise the deposit steeply, to several layers. All four functionals put every checked deposition from a halide, a carbonyl or RuO4 too far uphill, by about half of its enthalpy's mean size, so a lack of growth, or etching, may be false even where they agree. This model missed our pass mark against published processes (70% of each outcome right, and temperatures within 50 K, better than guessing their median and 75% in order). So did an earlier version, whose cases guided its changes. It ran at its own doses, on flat faces, and is fitted to no case, but wasn't built blind to any. Growth counted, self-limited or not, at any temperature that the paper tried, unless one foreign solid stayed favoured. The figures are rev-vdW-DF2's. Its new cases are too few for a pass. Of 6 processes that grew the metal, it grew it in 3, but all of those are just old cases with one more dose. In 6 that grew an oxide or a nitride, it grew no metal, but nothing else either. For 7 precursors, its temperatures of decomposition were a mean 219 K from the published ones (42% of the absolute temperature; +162 K with its sign), or 120 K (23%; +40 K) if their carbon can become graphite, against 85 K for guessing their median. Many of the published ones are only upper bounds, and one is disputed. On the old cases, which are no test of the changes, it grew the metal in 19 of the 24 that did (RPBE in 4, and rev-vdW-DF2 in 2 if every adsorbate crowds every other), and wrongly in 3 of the 11 that didn't. It was off by 78 K (16%; +58 K) in 18 lowest reported temperatures of growth, against 47 K for guessing, and by 267 K (50%; +255 K) in 8 of decomposition, or 126 K (24%; +37 K) with graphite, against 86 K. Temperatures outside 50 to 650 °C count as those ends, and without graphite 9 of the 15 precursors didn't decompose below 650 °C. Most of the processes that grew the metal burn the ligands of Ru, Rh or Ir, and none confirms the model's growth from a chloride, or of a silicide or an aluminide. The model also missed our pass mark on published processes for Co, Cu, Ni, Pt, W and four nitrides, with no silicide or aluminide among them. They were listed beforehand, but the model was then changed after runs on closely related cycles, and a few weren't calculated. In rev-vdW-DF2 it grew the metal in 13 of 15 that did (7 if every adsorbate crowds every other, and 4 in RPBE), though two of those were only a Cu precursor's own decomposition. The count stayed at 13 until more of nitrogen's steps were added, which made it 14, but that came after these results had been seen, so the gain is no test. It grew the metal in just 2 of 12 more that had been set aside as poorer tests. It grew a conducting nitride in 2 of 10 that did, and only from 450 °C. Of 28 that gave an oxide, another nitride or nothing, it wrongly grew the conductor in 11 (4 with that crowding), and nothing in 14. With O₂ or O₃ as the only co-reactant, all 12 processes of Co, Cu, Ni and W really gave oxides, but it gave the metal in 7. It was off by a mean 122 K (23% of the absolute temperature; +89 K with its sign) in 11 lowest reported temperatures of growth, most of all on the nitrides, against 79 K for guessing their median. In 11 temperatures of decomposition, many only bounds and none on Cu or Ni, it was off by 264 K (51%; +264 K), or 135 K (26%; +84 K) with graphite, against 66 K. Those figures count as 650 °C the 2 that didn't grow below that, and the 7 that didn't decompose (1 with graphite)."], "members": [{"member": "Nb(CH3)3Cl2", "note": "No temperature can be given in RPBE. With shared crowding, 573 K. Any metal from the precursor by itself grows at this compound face's rates, though it would soon cover the face, so such growth may be false. The precursor's carbon has no sink in the model's main runs, so any that stays shuts the face, and limits the growth by assumption. A lack of deposition by the precursor alone, or a window's upper end, is therefore no sign that it's stable. In the other limit, if its carbon can also become graphite with no barrier, which may be too easy, the precursor alone first goes on depositing at 300 °C in rev-vdW-DF2.", "rev-vdW-DF2": 598.0, "r²SCAN+rVV10": 673.0, "optB88-vdW": 623.0}, {"member": "Nb(CH3O)5", "note": "No temperature can be given in rev-vdW-DF2, r²SCAN+rVV10, optB88-vdW and RPBE. The precursor's carbon has no sink in the model's main runs, so any that stays shuts the face, and limits the growth by assumption. A lack of deposition by the precursor alone, or a window's upper end, is therefore no sign that it's stable. In the other limit, if its carbon can also become graphite with no barrier, which may be too easy, the precursor alone still stops up to 650 °C in rev-vdW-DF2. Other residues, or fragments that don't reach bare C, can still shut the face, so that is no sign of stability either. Near or below the simulated amounts of O*, DFT's layers rebuild the face or react, so their saturation is unsure, and a real face may go on reacting."}, {"member": "Nb(N(CH3)2)5", "note": "No temperature can be given in RPBE. With shared crowding, 723 K. Any metal from the precursor by itself grows at this compound face's rates, though it would soon cover the face, so such growth may be false. The precursor's carbon has no sink in the model's main runs, so any that stays shuts the face, and limits the growth by assumption. A lack of deposition by the precursor alone, or a window's upper end, is therefore no sign that it's stable. In the other limit, if its carbon can also become graphite with no barrier, which may be too easy, the precursor alone first goes on depositing at 475 °C in rev-vdW-DF2. Near or below the simulated amounts of NH* and N*, DFT's layers rebuild the face or react, so their saturation is unsure, and a real face may go on reacting.", "rev-vdW-DF2": 748.0, "r²SCAN+rVV10": 698.0, "optB88-vdW": 673.0}, {"member": "NbBr5", "note": "None up to 923 K in rev-vdW-DF2, r²SCAN+rVV10, optB88-vdW and RPBE. That rate is an upper bound, and the pressure can be several powers of ten off, so any etching, onset or end of growth there is unsure. Near or below the simulated amounts of Br*, DFT's layers rebuild the face or react, so their saturation is unsure, and a real face may go on reacting."}, {"member": "NbCl5", "note": "None up to 923 K in rev-vdW-DF2, r²SCAN+rVV10, optB88-vdW and RPBE. That rate is an upper bound, and the pressure can be several powers of ten off, so any etching, onset or end of growth there is unsure. Near or below the simulated amounts of Cl*, DFT's layers rebuild the face or react, so their saturation is unsure, and a real face may go on reacting."}, {"member": "NbCp(CO)4", "note": "No temperature can be given in rev-vdW-DF2, r²SCAN+rVV10, optB88-vdW and RPBE. The precursor's carbon has no sink in the model's main runs, so any that stays shuts the face, and limits the growth by assumption. A lack of deposition by the precursor alone, or a window's upper end, is therefore no sign that it's stable. In the other limit, if its carbon can also become graphite with no barrier, which may be too easy, the precursor alone first goes on depositing at 650 °C in rev-vdW-DF2. Near or below the simulated amounts of Nb(Cp)*, DFT's layers rebuild the face or react, so their saturation is unsure, and a real face may go on reacting."}, {"member": "NbF5", "note": "None up to 923 K in rev-vdW-DF2, r²SCAN+rVV10, optB88-vdW and RPBE."}, {"member": "NbH3Cp2", "note": "No temperature can be given in rev-vdW-DF2, r²SCAN+rVV10, optB88-vdW and RPBE. The precursor's carbon has no sink in the model's main runs, so any that stays shuts the face, and limits the growth by assumption. A lack of deposition by the precursor alone, or a window's upper end, is therefore no sign that it's stable. In the other limit, if its carbon can also become graphite with no barrier, which may be too easy, the precursor alone first goes on depositing at 625 °C in rev-vdW-DF2. Near or below the simulated amounts of Nb(Cp)*, DFT's layers rebuild the face or react, so their saturation is unsure, and a real face may go on reacting."}, {"member": "NbI5", "note": "None up to 923 K in rev-vdW-DF2, r²SCAN+rVV10, optB88-vdW and RPBE. NbI4 leaves as fast as its vapour pressure in the model allows at 75 °C in rev-vdW-DF2; 75 °C in r²SCAN+rVV10; 125 °C in optB88-vdW. That rate is an upper bound, and the pressure can be several powers of ten off, so any etching, onset or end of growth there is unsure. In rev-vdW-DF2 NbI5's dose is over 10,000 times its vapour pressure at 50 to 75 °C, so it would probably just condense there. The model doesn't let it, so any growth there may be false. Near or below the simulated amounts of I*, DFT's layers rebuild the face or react, so their saturation is unsure, and a real face may go on reacting."}], "agreement": {"all methods": {"on_each_member's_sign": {"agree": 2, "disagree": 0}, "on_each_pair's_order": {"agree": 0, "disagree": 0, "too_close_to_tell": 1}}, "r²SCAN+rVV10 against rev-vdW-DF2": {"on_each_member's_sign": {"agree": 2, "disagree": 0}, "on_each_pair's_order": {"agree": 0, "disagree": 0, "too_close_to_tell": 1}, "mean_difference": 12.5, "mean_absolute_difference_as_percent_of_the_mean_size": 9.3, "mean_absolute_difference_in_changes_between_members_as_percent_of_their_mean_size": 83.3}, "optB88-vdW against rev-vdW-DF2": {"on_each_member's_sign": {"agree": 2, "disagree": 0}, "on_each_pair's_order": {"agree": 1, "disagree": 0}, "mean_absolute_difference_as_percent_of_the_mean_size": 7.4, "mean_absolute_difference_in_changes_between_members_as_percent_of_their_mean_size": 66.7}}}, {"quantity": "the lowest temperature at which one dose of the precursor by itself leaves a C atom a nm² in broken ligands, in K", "methods_and_checks": ["Our own mean-field simulations of thermal ALD on one face of the film, every 25 °C from 50 to 650 °C, with rate constants from plane-wave DFT: rev-vdW-DF2's structures and vibrations, and each functional's single points. The model has only the film's own surface and buries free carbon only where a quantity says so, so it can miss the decomposition that ends a real window. It assumes that by-products never return, so that an uphill cycle can run, that a dose of Si or B limits itself, and that just one layer of a compound film can react in a cycle, and mixes freely. It also assumes that H and a co-reactant's own species don't crowd the precursor's, though in DFT's layers they do. Many windows rest on that, so a note gives rev-vdW-DF2's value with shared crowding where it differs. Each cycle has its own list of steps, whose choice can change a carbon-bearing precursor's growth hundreds of times, and decide whether there is any. A full layer can jam, since a step's products need their whole size in it, which can give a false lack of growth. Growth can be very sensitive to those sizes: making one residue 7% smaller cut one cycle's a hundredfold, and giving fragments that differ only in H their own sizes, in place of one, moved some onsets by over 200 K, in several functionals alike. Growth counts as the film's where it's near its composition, the precursor doesn't go on depositing with its residues, and no one foreign solid stays favoured, with over one atom a nm² of its foreign elements on the face, through all the doses (in unlimited growth, the precursor's) of the last cycle, or of most of the last ones where they swing. One usually is after some dose, so a real film may be impure. Growth doesn't count as self-limited where a longer dose of the precursor, or of a co-reactant with Al or Zn, was found to raise the deposit steeply, to several layers. All four functionals put every checked deposition from a halide, a carbonyl or RuO4 too far uphill, by about half of its enthalpy's mean size, so a lack of growth, or etching, may be false even where they agree. This model missed our pass mark against published processes (70% of each outcome right, and temperatures within 50 K, better than guessing their median and 75% in order). So did an earlier version, whose cases guided its changes. It ran at its own doses, on flat faces, and is fitted to no case, but wasn't built blind to any. Growth counted, self-limited or not, at any temperature that the paper tried, unless one foreign solid stayed favoured. The figures are rev-vdW-DF2's. Its new cases are too few for a pass. Of 6 processes that grew the metal, it grew it in 3, but all of those are just old cases with one more dose. In 6 that grew an oxide or a nitride, it grew no metal, but nothing else either. For 7 precursors, its temperatures of decomposition were a mean 219 K from the published ones (42% of the absolute temperature; +162 K with its sign), or 120 K (23%; +40 K) if their carbon can become graphite, against 85 K for guessing their median. Many of the published ones are only upper bounds, and one is disputed. On the old cases, which are no test of the changes, it grew the metal in 19 of the 24 that did (RPBE in 4, and rev-vdW-DF2 in 2 if every adsorbate crowds every other), and wrongly in 3 of the 11 that didn't. It was off by 78 K (16%; +58 K) in 18 lowest reported temperatures of growth, against 47 K for guessing, and by 267 K (50%; +255 K) in 8 of decomposition, or 126 K (24%; +37 K) with graphite, against 86 K. Temperatures outside 50 to 650 °C count as those ends, and without graphite 9 of the 15 precursors didn't decompose below 650 °C. Most of the processes that grew the metal burn the ligands of Ru, Rh or Ir, and none confirms the model's growth from a chloride, or of a silicide or an aluminide. The model also missed our pass mark on published processes for Co, Cu, Ni, Pt, W and four nitrides, with no silicide or aluminide among them. They were listed beforehand, but the model was then changed after runs on closely related cycles, and a few weren't calculated. In rev-vdW-DF2 it grew the metal in 13 of 15 that did (7 if every adsorbate crowds every other, and 4 in RPBE), though two of those were only a Cu precursor's own decomposition. The count stayed at 13 until more of nitrogen's steps were added, which made it 14, but that came after these results had been seen, so the gain is no test. It grew the metal in just 2 of 12 more that had been set aside as poorer tests. It grew a conducting nitride in 2 of 10 that did, and only from 450 °C. Of 28 that gave an oxide, another nitride or nothing, it wrongly grew the conductor in 11 (4 with that crowding), and nothing in 14. With O₂ or O₃ as the only co-reactant, all 12 processes of Co, Cu, Ni and W really gave oxides, but it gave the metal in 7. It was off by a mean 122 K (23% of the absolute temperature; +89 K with its sign) in 11 lowest reported temperatures of growth, most of all on the nitrides, against 79 K for guessing their median. In 11 temperatures of decomposition, many only bounds and none on Cu or Ni, it was off by 264 K (51%; +264 K), or 135 K (26%; +84 K) with graphite, against 66 K. Those figures count as 650 °C the 2 that didn't grow below that, and the 7 that didn't decompose (1 with graphite)."], "members": [{"member": "Nb(CH3)3Cl2", "note": "None up to 923 K in RPBE. Perhaps lower in rev-vdW-DF2, r²SCAN+rVV10 and optB88-vdW. With shared crowding, 398 K. Any metal from the precursor by itself grows at this compound face's rates, though it would soon cover the face, so such growth may be false. The precursor's carbon has no sink in the model's main runs, so any that stays shuts the face, and limits the growth by assumption. A lack of deposition by the precursor alone, or a window's upper end, is therefore no sign that it's stable. In the other limit, if its carbon can also become graphite with no barrier, which may be too easy, the precursor alone first goes on depositing at 300 °C in rev-vdW-DF2.", "rev-vdW-DF2": 323.0, "r²SCAN+rVV10": 323.0, "optB88-vdW": 323.0}, {"member": "Nb(CH3O)5", "note": "None up to 923 K in RPBE. With shared crowding, 473 K. The precursor's carbon has no sink in the model's main runs, so any that stays shuts the face, and limits the growth by assumption. A lack of deposition by the precursor alone, or a window's upper end, is therefore no sign that it's stable. In the other limit, if its carbon can also become graphite with no barrier, which may be too easy, the precursor alone still stops up to 650 °C in rev-vdW-DF2. Other residues, or fragments that don't reach bare C, can still shut the face, so that is no sign of stability either. Near or below the simulated amounts of O*, DFT's layers rebuild the face or react, so their saturation is unsure, and a real face may go on reacting.", "rev-vdW-DF2": 348.0, "r²SCAN+rVV10": 423.0, "optB88-vdW": 348.0}, {"member": "Nb(N(CH3)2)5", "note": "None up to 923 K in RPBE. Perhaps lower in rev-vdW-DF2, r²SCAN+rVV10 and optB88-vdW. Any metal from the precursor by itself grows at this compound face's rates, though it would soon cover the face, so such growth may be false. The precursor's carbon has no sink in the model's main runs, so any that stays shuts the face, and limits the growth by assumption. A lack of deposition by the precursor alone, or a window's upper end, is therefore no sign that it's stable. In the other limit, if its carbon can also become graphite with no barrier, which may be too easy, the precursor alone first goes on depositing at 475 °C in rev-vdW-DF2. Near or below the simulated amounts of NH* and N*, DFT's layers rebuild the face or react, so their saturation is unsure, and a real face may go on reacting.", "rev-vdW-DF2": 323.0, "r²SCAN+rVV10": 323.0, "optB88-vdW": 323.0}, {"member": "NbCp(CO)4", "note": "None up to 923 K in RPBE. With shared crowding, 573 K. The precursor's carbon has no sink in the model's main runs, so any that stays shuts the face, and limits the growth by assumption. A lack of deposition by the precursor alone, or a window's upper end, is therefore no sign that it's stable. In the other limit, if its carbon can also become graphite with no barrier, which may be too easy, the precursor alone first goes on depositing at 650 °C in rev-vdW-DF2. Near or below the simulated amounts of Nb(Cp)*, DFT's layers rebuild the face or react, so their saturation is unsure, and a real face may go on reacting.", "rev-vdW-DF2": 498.0, "r²SCAN+rVV10": 548.0, "optB88-vdW": 548.0}, {"member": "NbH3Cp2", "note": "None up to 923 K in RPBE. Perhaps lower in rev-vdW-DF2, r²SCAN+rVV10 and optB88-vdW. With shared crowding, 473 K. The precursor's carbon has no sink in the model's main runs, so any that stays shuts the face, and limits the growth by assumption. A lack of deposition by the precursor alone, or a window's upper end, is therefore no sign that it's stable. In the other limit, if its carbon can also become graphite with no barrier, which may be too easy, the precursor alone first goes on depositing at 625 °C in rev-vdW-DF2. Near or below the simulated amounts of Nb(Cp)*, DFT's layers rebuild the face or react, so their saturation is unsure, and a real face may go on reacting.", "rev-vdW-DF2": 323.0, "r²SCAN+rVV10": 323.0, "optB88-vdW": 323.0}], "agreement": {"all methods": {"on_each_member's_sign": {"agree": 5, "disagree": 0}, "on_each_pair's_order": {"agree": 4, "disagree": 0, "too_close_to_tell": 6}}, "r²SCAN+rVV10 against rev-vdW-DF2": {"on_each_member's_sign": {"agree": 5, "disagree": 0}, "on_each_pair's_order": {"agree": 4, "disagree": 0, "too_close_to_tell": 6}, "mean_absolute_difference_as_percent_of_the_mean_size": 6.9, "mean_absolute_difference_in_changes_between_members_as_percent_of_their_mean_size": 53.3}, "optB88-vdW against rev-vdW-DF2": {"on_each_member's_sign": {"agree": 5, "disagree": 0}, "on_each_pair's_order": {"agree": 4, "disagree": 0, "too_close_to_tell": 6}, "mean_difference": 10.0, "mean_absolute_difference_as_percent_of_the_mean_size": 2.8, "mean_absolute_difference_in_changes_between_members_as_percent_of_their_mean_size": 26.7}}}, {"quantity": "the lowest temperature at which the precursor by itself goes on depositing if its carbon can also become graphite with no barrier, in K", "methods_and_checks": ["Our own mean-field simulations of thermal ALD on one face of the film, every 25 °C from 50 to 650 °C, with rate constants from plane-wave DFT: rev-vdW-DF2's structures and vibrations, and each functional's single points. The model has only the film's own surface and buries free carbon only where a quantity says so, so it can miss the decomposition that ends a real window. It assumes that by-products never return, so that an uphill cycle can run, that a dose of Si or B limits itself, and that just one layer of a compound film can react in a cycle, and mixes freely. It also assumes that H and a co-reactant's own species don't crowd the precursor's, though in DFT's layers they do. Many windows rest on that, so a note gives rev-vdW-DF2's value with shared crowding where it differs. Each cycle has its own list of steps, whose choice can change a carbon-bearing precursor's growth hundreds of times, and decide whether there is any. A full layer can jam, since a step's products need their whole size in it, which can give a false lack of growth. Growth can be very sensitive to those sizes: making one residue 7% smaller cut one cycle's a hundredfold, and giving fragments that differ only in H their own sizes, in place of one, moved some onsets by over 200 K, in several functionals alike. Growth counts as the film's where it's near its composition, the precursor doesn't go on depositing with its residues, and no one foreign solid stays favoured, with over one atom a nm² of its foreign elements on the face, through all the doses (in unlimited growth, the precursor's) of the last cycle, or of most of the last ones where they swing. One usually is after some dose, so a real film may be impure. Growth doesn't count as self-limited where a longer dose of the precursor, or of a co-reactant with Al or Zn, was found to raise the deposit steeply, to several layers. All four functionals put every checked deposition from a halide, a carbonyl or RuO4 too far uphill, by about half of its enthalpy's mean size, so a lack of growth, or etching, may be false even where they agree. This model missed our pass mark against published processes (70% of each outcome right, and temperatures within 50 K, better than guessing their median and 75% in order). So did an earlier version, whose cases guided its changes. It ran at its own doses, on flat faces, and is fitted to no case, but wasn't built blind to any. Growth counted, self-limited or not, at any temperature that the paper tried, unless one foreign solid stayed favoured. The figures are rev-vdW-DF2's. Its new cases are too few for a pass. Of 6 processes that grew the metal, it grew it in 3, but all of those are just old cases with one more dose. In 6 that grew an oxide or a nitride, it grew no metal, but nothing else either. For 7 precursors, its temperatures of decomposition were a mean 219 K from the published ones (42% of the absolute temperature; +162 K with its sign), or 120 K (23%; +40 K) if their carbon can become graphite, against 85 K for guessing their median. Many of the published ones are only upper bounds, and one is disputed. On the old cases, which are no test of the changes, it grew the metal in 19 of the 24 that did (RPBE in 4, and rev-vdW-DF2 in 2 if every adsorbate crowds every other), and wrongly in 3 of the 11 that didn't. It was off by 78 K (16%; +58 K) in 18 lowest reported temperatures of growth, against 47 K for guessing, and by 267 K (50%; +255 K) in 8 of decomposition, or 126 K (24%; +37 K) with graphite, against 86 K. Temperatures outside 50 to 650 °C count as those ends, and without graphite 9 of the 15 precursors didn't decompose below 650 °C. Most of the processes that grew the metal burn the ligands of Ru, Rh or Ir, and none confirms the model's growth from a chloride, or of a silicide or an aluminide. The model also missed our pass mark on published processes for Co, Cu, Ni, Pt, W and four nitrides, with no silicide or aluminide among them. They were listed beforehand, but the model was then changed after runs on closely related cycles, and a few weren't calculated. In rev-vdW-DF2 it grew the metal in 13 of 15 that did (7 if every adsorbate crowds every other, and 4 in RPBE), though two of those were only a Cu precursor's own decomposition. The count stayed at 13 until more of nitrogen's steps were added, which made it 14, but that came after these results had been seen, so the gain is no test. It grew the metal in just 2 of 12 more that had been set aside as poorer tests. It grew a conducting nitride in 2 of 10 that did, and only from 450 °C. Of 28 that gave an oxide, another nitride or nothing, it wrongly grew the conductor in 11 (4 with that crowding), and nothing in 14. With O₂ or O₃ as the only co-reactant, all 12 processes of Co, Cu, Ni and W really gave oxides, but it gave the metal in 7. It was off by a mean 122 K (23% of the absolute temperature; +89 K with its sign) in 11 lowest reported temperatures of growth, most of all on the nitrides, against 79 K for guessing their median. In 11 temperatures of decomposition, many only bounds and none on Cu or Ni, it was off by 264 K (51%; +264 K), or 135 K (26%; +84 K) with graphite, against 66 K. Those figures count as 650 °C the 2 that didn't grow below that, and the 7 that didn't decompose (1 with graphite)."], "members": [{"member": "Nb(CH3)3Cl2", "note": "No temperature can be given in RPBE. Any metal from the precursor by itself grows at this compound face's rates, though it would soon cover the face, so such growth may be false. The precursor's carbon has no sink in the model's main runs, so any that stays shuts the face, and limits the growth by assumption. A lack of deposition by the precursor alone, or a window's upper end, is therefore no sign that it's stable. In the other limit, if its carbon can also become graphite with no barrier, which may be too easy, the precursor alone first goes on depositing at 300 °C in rev-vdW-DF2.", "rev-vdW-DF2": 573.0, "r²SCAN+rVV10": 648.0, "optB88-vdW": 598.0}, {"member": "Nb(CH3O)5", "note": "No temperature can be given in rev-vdW-DF2, r²SCAN+rVV10, optB88-vdW and RPBE. The precursor's carbon has no sink in the model's main runs, so any that stays shuts the face, and limits the growth by assumption. A lack of deposition by the precursor alone, or a window's upper end, is therefore no sign that it's stable. In the other limit, if its carbon can also become graphite with no barrier, which may be too easy, the precursor alone still stops up to 650 °C in rev-vdW-DF2. Other residues, or fragments that don't reach bare C, can still shut the face, so that is no sign of stability either. Near or below the simulated amounts of O*, DFT's layers rebuild the face or react, so their saturation is unsure, and a real face may go on reacting."}, {"member": "Nb(N(CH3)2)5", "note": "No temperature can be given in RPBE. Any metal from the precursor by itself grows at this compound face's rates, though it would soon cover the face, so such growth may be false. The precursor's carbon has no sink in the model's main runs, so any that stays shuts the face, and limits the growth by assumption. A lack of deposition by the precursor alone, or a window's upper end, is therefore no sign that it's stable. In the other limit, if its carbon can also become graphite with no barrier, which may be too easy, the precursor alone first goes on depositing at 475 °C in rev-vdW-DF2. Near or below the simulated amounts of NH* and N*, DFT's layers rebuild the face or react, so their saturation is unsure, and a real face may go on reacting.", "rev-vdW-DF2": 748.0, "r²SCAN+rVV10": 673.0, "optB88-vdW": 673.0}, {"member": "NbCp(CO)4", "note": "No temperature can be given in r²SCAN+rVV10 and RPBE. The precursor's carbon has no sink in the model's main runs, so any that stays shuts the face, and limits the growth by assumption. A lack of deposition by the precursor alone, or a window's upper end, is therefore no sign that it's stable. In the other limit, if its carbon can also become graphite with no barrier, which may be too easy, the precursor alone first goes on depositing at 650 °C in rev-vdW-DF2. Near or below the simulated amounts of Nb(Cp)*, DFT's layers rebuild the face or react, so their saturation is unsure, and a real face may go on reacting.", "rev-vdW-DF2": 923.0, "optB88-vdW": 898.0}, {"member": "NbH3Cp2", "note": "No temperature can be given in r²SCAN+rVV10 and RPBE. The precursor's carbon has no sink in the model's main runs, so any that stays shuts the face, and limits the growth by assumption. A lack of deposition by the precursor alone, or a window's upper end, is therefore no sign that it's stable. In the other limit, if its carbon can also become graphite with no barrier, which may be too easy, the precursor alone first goes on depositing at 625 °C in rev-vdW-DF2. Near or below the simulated amounts of Nb(Cp)*, DFT's layers rebuild the face or react, so their saturation is unsure, and a real face may go on reacting.", "rev-vdW-DF2": 898.0, "optB88-vdW": 898.0}], "agreement": {"all methods": {"on_each_member's_sign": {"agree": 4, "disagree": 0}, "on_each_pair's_order": {"agree": 4, "disagree": 0, "too_close_to_tell": 2}}, "optB88-vdW against rev-vdW-DF2": {"on_each_member's_sign": {"agree": 4, "disagree": 0}, "on_each_pair's_order": {"agree": 5, "disagree": 0, "too_close_to_tell": 1}, "mean_difference": -18.8, "mean_absolute_difference_as_percent_of_the_mean_size": 4.0, "mean_absolute_difference_in_changes_between_members_as_percent_of_their_mean_size": 27.1}, "r²SCAN+rVV10 against rev-vdW-DF2": {"on_each_member's_sign": {"agree": 2, "disagree": 0}, "on_each_pair's_order": {"agree": 0, "disagree": 0, "too_close_to_tell": 1}, "mean_difference": 0.0, "mean_absolute_difference_as_percent_of_the_mean_size": 11.4, "mean_absolute_difference_in_changes_between_members_as_percent_of_their_mean_size": 85.7}}}, {"quantity": "the width of the film's window of self-limited growth up to 400 °C, in K (25 for each temperature in it)", "methods_and_checks": ["Our own mean-field simulations of thermal ALD on one face of the film, every 25 °C from 50 to 650 °C, with rate constants from plane-wave DFT: rev-vdW-DF2's structures and vibrations, and each functional's single points. The model has only the film's own surface and buries free carbon only where a quantity says so, so it can miss the decomposition that ends a real window. It assumes that by-products never return, so that an uphill cycle can run, that a dose of Si or B limits itself, and that just one layer of a compound film can react in a cycle, and mixes freely. It also assumes that H and a co-reactant's own species don't crowd the precursor's, though in DFT's layers they do. Many windows rest on that, so a note gives rev-vdW-DF2's value with shared crowding where it differs. Each cycle has its own list of steps, whose choice can change a carbon-bearing precursor's growth hundreds of times, and decide whether there is any. A full layer can jam, since a step's products need their whole size in it, which can give a false lack of growth. Growth can be very sensitive to those sizes: making one residue 7% smaller cut one cycle's a hundredfold, and giving fragments that differ only in H their own sizes, in place of one, moved some onsets by over 200 K, in several functionals alike. Growth counts as the film's where it's near its composition, the precursor doesn't go on depositing with its residues, and no one foreign solid stays favoured, with over one atom a nm² of its foreign elements on the face, through all the doses (in unlimited growth, the precursor's) of the last cycle, or of most of the last ones where they swing. One usually is after some dose, so a real film may be impure. Growth doesn't count as self-limited where a longer dose of the precursor, or of a co-reactant with Al or Zn, was found to raise the deposit steeply, to several layers. All four functionals put every checked deposition from a halide, a carbonyl or RuO4 too far uphill, by about half of its enthalpy's mean size, so a lack of growth, or etching, may be false even where they agree. This model missed our pass mark against published processes (70% of each outcome right, and temperatures within 50 K, better than guessing their median and 75% in order). So did an earlier version, whose cases guided its changes. It ran at its own doses, on flat faces, and is fitted to no case, but wasn't built blind to any. Growth counted, self-limited or not, at any temperature that the paper tried, unless one foreign solid stayed favoured. The figures are rev-vdW-DF2's. Its new cases are too few for a pass. Of 6 processes that grew the metal, it grew it in 3, but all of those are just old cases with one more dose. In 6 that grew an oxide or a nitride, it grew no metal, but nothing else either. For 7 precursors, its temperatures of decomposition were a mean 219 K from the published ones (42% of the absolute temperature; +162 K with its sign), or 120 K (23%; +40 K) if their carbon can become graphite, against 85 K for guessing their median. Many of the published ones are only upper bounds, and one is disputed. On the old cases, which are no test of the changes, it grew the metal in 19 of the 24 that did (RPBE in 4, and rev-vdW-DF2 in 2 if every adsorbate crowds every other), and wrongly in 3 of the 11 that didn't. It was off by 78 K (16%; +58 K) in 18 lowest reported temperatures of growth, against 47 K for guessing, and by 267 K (50%; +255 K) in 8 of decomposition, or 126 K (24%; +37 K) with graphite, against 86 K. Temperatures outside 50 to 650 °C count as those ends, and without graphite 9 of the 15 precursors didn't decompose below 650 °C. Most of the processes that grew the metal burn the ligands of Ru, Rh or Ir, and none confirms the model's growth from a chloride, or of a silicide or an aluminide. The model also missed our pass mark on published processes for Co, Cu, Ni, Pt, W and four nitrides, with no silicide or aluminide among them. They were listed beforehand, but the model was then changed after runs on closely related cycles, and a few weren't calculated. In rev-vdW-DF2 it grew the metal in 13 of 15 that did (7 if every adsorbate crowds every other, and 4 in RPBE), though two of those were only a Cu precursor's own decomposition. The count stayed at 13 until more of nitrogen's steps were added, which made it 14, but that came after these results had been seen, so the gain is no test. It grew the metal in just 2 of 12 more that had been set aside as poorer tests. It grew a conducting nitride in 2 of 10 that did, and only from 450 °C. Of 28 that gave an oxide, another nitride or nothing, it wrongly grew the conductor in 11 (4 with that crowding), and nothing in 14. With O₂ or O₃ as the only co-reactant, all 12 processes of Co, Cu, Ni and W really gave oxides, but it gave the metal in 7. It was off by a mean 122 K (23% of the absolute temperature; +89 K with its sign) in 11 lowest reported temperatures of growth, most of all on the nitrides, against 79 K for guessing their median. In 11 temperatures of decomposition, many only bounds and none on Cu or Ni, it was off by 264 K (51%; +264 K), or 135 K (26%; +84 K) with graphite, against 66 K. Those figures count as 650 °C the 2 that didn't grow below that, and the 7 that didn't decompose (1 with graphite)."], "members": [{"member": "Nb(CH3)3Cl2", "note": "Any metal from the precursor by itself grows at this compound face's rates, though it would soon cover the face, so such growth may be false. The precursor's carbon has no sink in the model's main runs, so any that stays shuts the face, and limits the growth by assumption. A lack of deposition by the precursor alone, or a window's upper end, is therefore no sign that it's stable. In the other limit, if its carbon can also become graphite with no barrier, which may be too easy, the precursor alone first goes on depositing at 300 °C in rev-vdW-DF2. Whether the film grows up to 400 °C in rev-vdW-DF2 is reversed if a metal atom can join or leave the film with one halogen, as at a kink. Near or below the simulated amounts of Si*, DFT's layers rebuild the face or react, so their saturation is unsure, and a real face may go on reacting.", "rev-vdW-DF2": 0.0, "optB88-vdW": 0.0, "RPBE": 0.0}, {"member": "Nb(CH3O)5", "note": "The precursor's carbon has no sink in the model's main runs, so any that stays shuts the face, and limits the growth by assumption. A lack of deposition by the precursor alone, or a window's upper end, is therefore no sign that it's stable. In the other limit, if its carbon can also become graphite with no barrier, which may be too easy, the precursor alone still stops up to 650 °C in rev-vdW-DF2. Other residues, or fragments that don't reach bare C, can still shut the face, so that is no sign of stability either. Near or below the simulated amounts of O* and Si*, DFT's layers rebuild the face or react, so their saturation is unsure, and a real face may go on reacting.", "rev-vdW-DF2": 0.0, "r²SCAN+rVV10": 0.0, "optB88-vdW": 0.0, "RPBE": 0.0}, {"member": "Nb(N(CH3)2)5", "note": "Any metal from the precursor by itself grows at this compound face's rates, though it would soon cover the face, so such growth may be false. The precursor's carbon has no sink in the model's main runs, so any that stays shuts the face, and limits the growth by assumption. A lack of deposition by the precursor alone, or a window's upper end, is therefore no sign that it's stable. In the other limit, if its carbon can also become graphite with no barrier, which may be too easy, the precursor alone first goes on depositing at 475 °C in rev-vdW-DF2. Near or below the simulated amounts of NH*, N* and Si*, DFT's layers rebuild the face or react, so their saturation is unsure, and a real face may go on reacting.", "rev-vdW-DF2": 0.0, "r²SCAN+rVV10": 0.0, "optB88-vdW": 0.0, "RPBE": 0.0}, {"member": "NbBr5", "note": "With shared crowding, 0 K. That rate is an upper bound, and the pressure can be several powers of ten off, so any etching, onset or end of growth there is unsure. Whether the film grows up to 400 °C in rev-vdW-DF2 is reversed if a metal atom can join or leave the film with one halogen, as at a kink. In rev-vdW-DF2 at 175 to 400 °C a dose converts or removes nearly all of the main solid in the one layer within reach, so with a deeper reach it might go on. Near or below the simulated amounts of Br* and Si*, DFT's layers rebuild the face or react, so their saturation is unsure, and a real face may go on reacting.", "r²SCAN+rVV10": 0.0, "RPBE": 0.0}, {"member": "NbCl5", "note": "That rate is an upper bound, and the pressure can be several powers of ten off, so any etching, onset or end of growth there is unsure. Whether the film grows up to 400 °C in rev-vdW-DF2 is reversed if a metal atom can join or leave the film with one halogen, as at a kink. In rev-vdW-DF2 at 200 to 400 °C a dose converts or removes nearly all of the main solid in the one layer within reach, so with a deeper reach it might go on. Near or below the simulated amounts of Cl* and Si*, DFT's layers rebuild the face or react, so their saturation is unsure, and a real face may go on reacting.", "rev-vdW-DF2": 0.0, "r²SCAN+rVV10": 0.0}, {"member": "NbCp(CO)4", "note": "The precursor's carbon has no sink in the model's main runs, so any that stays shuts the face, and limits the growth by assumption. A lack of deposition by the precursor alone, or a window's upper end, is therefore no sign that it's stable. In the other limit, if its carbon can also become graphite with no barrier, which may be too easy, the precursor alone first goes on depositing at 650 °C in rev-vdW-DF2. Near or below the simulated amounts of Nb(Cp)* and Si*, DFT's layers rebuild the face or react, so their saturation is unsure, and a real face may go on reacting.", "rev-vdW-DF2": 0.0, "r²SCAN+rVV10": 0.0, "optB88-vdW": 0.0, "RPBE": 0.0}, {"member": "NbF5", "note": "Near or below the simulated amounts of H* and Si*, DFT's layers rebuild the face or react, so their saturation is unsure, and a real face may go on reacting.", "rev-vdW-DF2": 325.0, "r²SCAN+rVV10": 275.0, "optB88-vdW": 325.0, "RPBE": 0.0}, {"member": "NbH3Cp2", "note": "The precursor's carbon has no sink in the model's main runs, so any that stays shuts the face, and limits the growth by assumption. A lack of deposition by the precursor alone, or a window's upper end, is therefore no sign that it's stable. In the other limit, if its carbon can also become graphite with no barrier, which may be too easy, the precursor alone first goes on depositing at 625 °C in rev-vdW-DF2. Near or below the simulated amounts of Nb(Cp)* and Si*, DFT's layers rebuild the face or react, so their saturation is unsure, and a real face may go on reacting.", "rev-vdW-DF2": 0.0, "r²SCAN+rVV10": 0.0, "optB88-vdW": 0.0, "RPBE": 0.0}, {"member": "NbI5", "note": "With shared crowding, 0 K. NbI4 leaves as fast as its vapour pressure in the model allows at 75 to 150 °C in rev-vdW-DF2; 75 to 125 °C in r²SCAN+rVV10; 125 to 200 °C in optB88-vdW. That rate is an upper bound, and the pressure can be several powers of ten off, so any etching, onset or end of growth there is unsure. In rev-vdW-DF2 NbI5's dose is over 10,000 times its vapour pressure at 50 to 75 °C, so it would probably just condense there. The model doesn't let it, so any growth there may be false. At 50 °C in r²SCAN+rVV10, where no growth is given, Nb starts to deposit within 200 more cycles, though perhaps not as the pure film. A functional was run so long at one temperature at most, so growth may start late at others too. In rev-vdW-DF2 at 150 to 400 °C a dose converts or removes nearly all of the main solid in the one layer within reach, so with a deeper reach it might go on. Near or below the simulated amounts of H*, I* and Si*, DFT's layers rebuild the face or react, so their saturation is unsure, and a real face may go on reacting.", "r²SCAN+rVV10": 0.0, "RPBE": 0.0}]}]}